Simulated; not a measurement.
{"material": "P6₃/mmc Ru(10-10) on I4/mmm SnF₄(001)", "family": "metals on semiconductors and insulators", "design": {"substrate": "SnF4", "film": "Ru", "fit": 1}, "method": "One abrupt interface between two stoichiometric slabs in vacuum, at 0 K, with the film strained to the substrate. Indices are on the axes of each space group's standard setting. Each crystal was relaxed beforehand in r²SCAN+rVV10 in VASP. The learned potential PET-MAD ranked its faces and endings, and with D3 chose the arrangement, and but for magnetic metals and some other magnets set the film's thinning and inner displacements and each slab's far face, which DFT holds as they are. r²SCAN+rVV10 in our DFT code (PAW, 480 eV, dipole correction) relaxed up to 6 Å on each side of the interface, and the same atoms of each slab alone, for up to three pairs of endings. The values are those of the pair with the highest work of separation less the cost of its two cuts, which is the potential's less what the bare slabs gain in DFT. Band edges are those of the unstrained bulk crystals in HSE06, plus any spin–orbit shift from r²SCAN in VASP, lined up by the atoms' potentials in each slab's middle, and followed to the interface along any field there.", "check_against_measurements": {"summary": "The barriers were compared with published measurements on 249 pairs, whatever face was measured and with a pair's two barriers related by its measured gap, and were 0.45 eV off for electrons and 0.53 for holes (root mean square), with the largest misses on wide gaps. Their differences between two substrates under one metal beat predicting none, though for electrons only narrowly without the gaps of over 5 eV, but those between two metals on one substrate didn't: they were 0.44 eV off against 0.38, though 70% of those measured at 0.2 eV or more had the right sign. The works were compared with those of 62 pairs, mostly from liquid drops on ceramics or glass and then raised by 28% (the median by which the solid metals' calculated surface energies exceed their liquids' measured surface tensions), and were 0.76 J/m² too high on average, most of all on nitrides, SiC and diamond, and their differences were worse than predicting none (1.04 against 0.54 J/m²). The dipole is unchecked. Where two metals' barriers were calculated to differ by 0.65 eV or more, the measured difference was typically a third of that, so a ranking of metals is the calculation's, and may not hold in real contacts. The 25 electron barriers that were calculated at 0.6 eV or less, with 1.5 eV or more for holes, were 0.5 eV too low on average. About a fifth of the library was added after this comparison: most of its magnets, ordered alloys and semimetals, every crystal of over 24 atoms, and those with Pr, Nd or a noble gas. Eleven electron barriers with those metals, seven of them Cr's, were then 0.77 eV off, or 0.43 without Cr on BN, which was 2.2 eV too low. Three more were stopped unfinished.", "properties": {"electron barrier": {"bar": "missed, with an error in a change of substrate of 0.63 eV, against a bar of 0.40 and 1.31 for predicting no change", "least_change_taken_as_resolved": "0.65 eV"}, "hole barrier": {"bar": "missed, with an error in a change of substrate of 0.80 eV, against a bar of 0.40 and 1.71 for predicting no change", "least_change_taken_as_resolved": "0.8 eV"}}, "failed": {"a barrier's change between two metals on one substrate": "an error of 0.44 eV, against a bar of 0.40 and 0.38 for predicting no change", "work of separation": "an error in a change of 1.04 J/m², against a bar of 0.45 and 0.54 for predicting no change"}}, "known_limit": "Against measurements of liquid metals on crystals with a gap, this method's works of separation did worse than predicting no change. They are those of ideal, clean faces, and can be many times the measured ones, above all on diamond, SiC and nitrides. Our DFT code often warns that a k-mesh, which is shifted off Γ, lacks the crystal's symmetry. For 107 bulk crystals with that warning, the HSE06 gaps were within 0.1 eV of VASP's. Its effect on the slabs is untested.", "warnings": ["Nothing tests how far the two crystals would react in time, or whether this interface could be grown. Other faces, endings or oxygen contents can give very different values."], "caution": "Some of these results are doubtful; see the notes after them.", "substrate": {"formula": "SnF4", "space_group": "I4/mmm", "lattice_lengths_A": [4.065, 4.065, 7.606], "face": "(001)", "cells_in_the_ending": 1, "outer_planes_before_relaxing": "F, SnF₂ at 1.9 Å", "on_the_relaxed_bare_face": "each element's outermost atom lies at a depth of 0.0 Å for F and 1.9 Å for Sn", "hse06_gap_eV": 5.54, "r2scan_rvv10_gap_without_spin_orbit_coupling_eV": 4.07, "spin_orbit_coupling_included": true, "bare_ionisation_energy_eV": 12.5, "bare_electron_affinity_eV": 6.96}, "film": {"formula": "Ru", "space_group": "P6_3/mmc", "lattice_lengths_A": [2.699, 2.699, 4.267], "face": "(10-10)", "cells_in_the_ending": 1, "outer_planes_before_relaxing": "Ru, Ru at 0.8 Å, Ru at 2.3 Å", "note": "The lattice lengths are the unstrained crystal's, and the bare levels the strained film's.", "bare_work_function_eV": 4.82}, "fit": "3 cells of Ru(10-10) on 2 of SnF₄(001), with [0001] along [100], in 33.0 Å² and 80 atoms; the film is strained by +0.4% and −4.7% in the plane and +1.6% along its normal", "values": {"electron_barrier_eV": 0.01, "hole_barrier_eV": 5.53, "work_of_separation_J_per_m2": 0.78, "shortest_distance_across_A": 2.14, "interface_dipole_eV": -2.15}, "standard_errors": {"electron_barrier_eV": 0.2, "hole_barrier_eV": 0.2, "interface_dipole_eV": 0.2}, "definitions": {"electron_barrier_eV": "The substrate's conduction edge less the Fermi level.", "hole_barrier_eV": "The Fermi level less the substrate's valence edge.", "work_of_separation_J_per_m2": "The energy to part the interface into two relaxed slabs, with the film still strained.", "shortest_distance_across_A": "The shortest distance between an atom of the substrate and one of the film.", "interface_dipole_eV": "How far joining raises the film's levels against the substrate's, from where a common vacuum level puts them.", "standard_errors": "Rough allowances for tied endings, a field in a slab, charge in r²SCAN's bands or a semimetal's gap on the k-mesh. They aren't statistical, and leave out the method's own error."}, "search": ["the learned potential PET-MAD, with D3's dispersion, relaxed 32 placings, and has a work of separation of 0.84 J/m² for this one", "SnF₄ ends, before relaxing and in one cell of its face, in F, SnF₂ at 1.9 Å", "Ru ends, before relaxing and in one cell of its face, in Ru, Ru at 0.8 Å, Ru at 2.3 Å"], "other_endings": [], "bonding": "shortest distance across 2.14 Å (Ru–F, the film's atom first); contacts within 1.17 times their covalent radii and 0.7 Å of both atoms' shortest: Ru–F 6.1 per nm² at 2.14–2.15 Å", "structure": {"cell_A": [[4.065, 0.0, 0.0], [0.0, 8.129, 0.0], [0.0, 0.0, 44.8]], "symbols": "F Sn F F F F Sn F F F F Sn F F F F Sn F F F F Sn F F F F Sn F F F F Sn F F F F Sn F F F F Sn F F F F Sn F F F Ru Ru Ru Ru Ru Ru Ru Ru Ru Ru Ru Ru Ru Ru Ru Ru Ru Ru Ru Ru Ru Ru Ru Ru Ru Ru Ru Ru Ru Ru", "substrate_atoms": 50, "positions_from_the_learned_potential_A": [[4.05, 0.0, 6.71], [4.06, 8.13, 8.59], [4.06, 2.03, 8.58], [2.03, 8.13, 8.58], [4.06, 4.07, 10.48], [2.03, 2.03, 10.61], [2.03, 2.03, 12.51], [2.03, 0.0, 12.51], [0.0, 2.03, 12.51], [2.03, 2.03, 14.41], [0.0, 0.0, 14.41], [0.0, 0.0, 16.31], [0.0, 2.03, 16.31], [2.03, 0.0, 16.31], [4.06, 4.06, 18.21], [2.03, 2.03, 18.21], [2.03, 2.03, 20.11], [2.03, 0.0, 20.11], [0.0, 2.03, 20.11], [2.02, 2.03, 22.03], [4.06, 8.05, 21.99], [4.06, 0.03, 23.87], [4.05, 2.07, 23.91], [2.02, 8.1, 24.09], [0.02, 3.9, 25.85], [4.05, 4.07, 6.71], [4.06, 4.06, 8.59], [4.06, 6.09, 8.58], [2.03, 4.06, 8.58], [4.06, 0.0, 10.48], [2.03, 6.1, 10.61], [2.03, 6.1, 12.51], [2.03, 4.06, 12.51], [0.0, 6.1, 12.51], [2.03, 6.1, 14.41], [0.0, 4.06, 14.41], [0.0, 4.06, 16.31], [0.0, 6.1, 16.31], [2.03, 4.06, 16.31], [4.06, 8.13, 18.21], [2.03, 6.1, 18.21], [2.03, 6.1, 20.11], [2.03, 4.06, 20.11], [0.0, 6.1, 20.11], [2.02, 6.11, 22.04], [0.01, 4.15, 21.99], [0.01, 4.1, 23.89], [0.0, 6.13, 24.23], [2.04, 4.12, 24.1], [4.06, 0.27, 25.83], [1.99, 4.83, 38.09], [4.03, 3.48, 37.36], [1.99, 3.48, 35.82], [4.03, 2.12, 35.03], [1.99, 4.83, 33.45], [4.03, 3.48, 32.67], [1.99, 3.47, 31.08], [4.03, 2.12, 30.27], [2.0, 4.83, 28.74], [4.03, 3.49, 27.99], [1.99, 7.54, 38.09], [4.03, 6.19, 37.36], [1.99, 6.19, 35.82], [4.03, 4.83, 35.03], [1.99, 7.54, 33.45], [4.03, 6.19, 32.67], [1.99, 6.19, 31.09], [4.03, 4.82, 30.3], [2.0, 7.54, 28.75], [4.03, 6.18, 28.07], [1.99, 2.12, 38.09], [4.03, 0.77, 37.36], [1.99, 0.77, 35.82], [4.03, 7.54, 35.03], [1.99, 2.13, 33.45], [4.03, 0.77, 32.67], [1.99, 0.78, 31.08], [4.03, 7.55, 30.3], [2.0, 2.12, 28.73], [4.03, 0.74, 27.99]], "relaxed_positions_A": [[4.05, 0.0, 6.71], [4.06, 8.13, 8.59], [4.06, 2.03, 8.58], [2.03, 8.13, 8.58], [4.06, 4.07, 10.48], [2.03, 2.03, 10.61], [2.03, 2.03, 12.51], [2.03, 0.0, 12.51], [0.0, 2.03, 12.51], [2.03, 2.03, 14.41], [0.0, 0.0, 14.41], [0.0, 0.0, 16.31], [0.0, 2.03, 16.31], [2.03, 0.0, 16.31], [4.06, 4.06, 18.21], [2.03, 2.03, 18.21], [2.03, 2.03, 20.11], [2.03, 0.0, 20.11], [0.0, 2.03, 20.11], [2.03, 2.04, 22.01], [4.06, 8.09, 21.94], [4.05, 0.02, 23.86], [4.06, 2.06, 23.94], [2.02, 8.12, 24.07], [-0.01, 3.91, 25.86], [4.05, 4.07, 6.71], [4.06, 4.06, 8.59], [4.06, 6.09, 8.58], [2.03, 4.06, 8.58], [4.06, 0.0, 10.48], [2.03, 6.1, 10.61], [2.03, 6.1, 12.51], [2.03, 4.06, 12.51], [0.0, 6.1, 12.51], [2.03, 6.1, 14.41], [0.0, 4.06, 14.41], [0.0, 4.06, 16.31], [0.0, 6.1, 16.31], [2.03, 4.06, 16.31], [4.06, 8.13, 18.21], [2.03, 6.1, 18.21], [2.03, 6.1, 20.11], [2.03, 4.06, 20.11], [0.0, 6.1, 20.11], [2.03, 6.1, 22.02], [-0.0, 4.12, 21.93], [-0.01, 4.09, 23.85], [-0.01, 6.12, 24.2], [2.02, 4.11, 24.06], [4.05, 0.2, 25.87], [2.0, 4.82, 38.13], [4.03, 3.47, 37.4], [2.0, 3.47, 35.86], [4.03, 2.11, 35.07], [2.0, 4.83, 33.49], [4.04, 3.47, 32.67], [2.0, 3.46, 31.1], [4.04, 2.11, 30.27], [2.0, 4.82, 28.77], [4.03, 3.48, 27.95], [2.0, 7.53, 38.13], [4.03, 6.18, 37.4], [2.0, 6.18, 35.86], [4.03, 4.82, 35.07], [2.0, 7.54, 33.49], [4.04, 6.18, 32.67], [2.0, 6.18, 31.1], [4.04, 4.82, 30.29], [2.0, 7.54, 28.77], [4.04, 6.18, 28.02], [2.0, 2.11, 38.13], [4.03, 0.76, 37.4], [2.0, 0.76, 35.86], [4.03, 7.53, 35.07], [2.0, 2.12, 33.49], [4.04, 0.76, 32.67], [2.0, 0.77, 31.1], [4.04, 7.54, 30.29], [2.0, 2.11, 28.75], [4.03, 0.74, 27.96]], "largest_force_eV_per_A": 0.067}, "notes_on_the_results": {"warnings": ["The Fermi level has reached r²SCAN's own conduction band, whose carriers hold it back, so the barriers are less sure. The edges are read just behind the relaxed atoms."]}, "run_times": ["structure search with the learned potential PET-MAD and D3 (80 atoms): 216 s on 16 vCPUs (AMD EPYC).", "r²SCAN+rVV10 potentials and edges of a bulk crystal in our DFT code (5 atoms): 5 s on 16 vCPUs (AMD EPYC).", "HSE06 band edges of a bulk crystal in our DFT code (5 atoms): 6 s on 16 vCPUs (AMD EPYC).", "r²SCAN+rVV10 relaxation of a slab in our DFT code, 3 runs (30 to 80 atoms): 35 to 317 s each on 16 vCPUs (AMD EPYC, Intel Xeon).", "r²SCAN+rVV10 single point of a slab in our DFT code, 3 runs (30 to 80 atoms): 22 to 159 s each on 16 vCPUs (AMD EPYC, Intel Xeon)."]}